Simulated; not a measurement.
{"formula": "GaSnO(BO3)", "space_group": "Pnma", "property": "Bader charges", "method": {"name": "r²SCAN, with Bader's analysis of the density", "program": "our DFT code", "known_error": "In our tests on over 100 crystals, our DFT code's and VASP's mean charges of an element differed by 0.01 e in the median, and by about 0.3 e at most, in perchlorates, where our DFT code's match a calculation with all the electrons."}, "notes": ["Sites are numbered by element in the order of the structure's list, and are given only where an element's atoms differ by 0.05 e or more.", "A Bader charge is not an oxidation state: in a salt it's usually smaller, and in an alloy it also counts how the atoms share the space.", "Our own script averages the atoms' charges, and gives any maximum of the density on a bond between two like atoms of a non-metal or metalloid to those atoms.", "The values leave out spin–orbit coupling.", "The remaining notes are on the crystal's structure and ground state.", "The gap in r²SCAN is typically 20 to 30% too narrow, by our tests."], "values": {"mean_charges_e": {"Ga": 2.03, "Sn": 1.43, "B": 2.41, "O": -1.47}, "charges_of_unlike_sites_e": {"O1": -1.53, "O2": -1.33, "O3": -1.51}, "mean_basin_volumes_Å3": {"Ga": 6.9, "Sn": 23.0, "B": 1.6, "O": 13.3}}, "structure": {"cell": {"a": 7.317, "b": 5.842, "c": 7.918}, "sites": [["Ga", "4a", 0, 0, 0], ["Sn", "4c", 0.0953, 0.25, 0.3589], ["B", "4c", 0.278, 0.25, 0.7699], ["O", "4c", 0.1655, 0.25, 0.908], ["O", "4c", 0.4018, 0.25, 0.3738], ["O", "8d", 0.1637, 0.5456, 0.2001]], "relaxed_in": "r²SCAN", "starting_structure": "a guess, made by putting other elements into another crystal's structure, and relaxing or resizing it with learned potentials"}, "ground_state": {"method": "r²SCAN", "program": "our DFT code", "energy_above_hull_meV_per_atom": 0, "magnetic_order": "none"}, "run_times": {"this_property": ["Our DFT code, r²SCAN single point with Bader charges (28 atoms, 120 k-points): 21 s on 16 vCPUs (AMD EPYC)."]}}